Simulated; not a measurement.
{"formula": "PdSb2F12", "space_group": "P-1", "property": "Seebeck coefficient against doping and temperature", "of": {"carriers": "electrons"}, "method": {"name": "Boltzmann equation at a constant relaxation time, on HSE06's bands with spin–orbit coupling, as our own script fitted them to its levels and r²SCAN's", "program": "The DFT code and BoltzTraP2 26.3.1", "known_error": "In our tests on 16 doped crystals with gaps under 1 eV in r²SCAN, it missed 66 measured coefficients by 20 μV/K in the median, and nine in ten by under 70. Our checks add no k-points between the lines that a note describes, so a value can occasionally be off by several times what they show, above all where many bands cross near an edge, as in a supercell."}, "notes": ["Each mass is that of one parabolic band with as many electrons and the same conductivity or Seebeck coefficient.", "While one sign of carrier conducts, the coefficient depends on how the relaxation time changes with energy, and not on its length. The second set of values has scattering in proportion to the density of states, which in doped crystals missed measurements by more, nearly always falling short, and sometimes had the wrong sign.", "The highest power factor is sought among the dopings of 10¹⁷ to 10²¹ per cm³ that give the coefficient the carriers' own sign, and leave the Fermi level within 0.5 eV of the gap.", "Doping only moves the Fermi level in the static crystal's bands, which is crude at 10²¹ per cm³. Phonon drag and polarons are left out, and whether the crystal can be so doped or so heated isn't calculated."], "caution": "Some of these results are doubtful; see the notes after them.", "values": {"net_doping_per_cm3": [1e+18, 1e+19, 1e+20, 1e+21], "seebeck_coefficient_microvolt_per_K": {"300 K": [-752, -553, -354, -150], "600 K": [-782, -583, -384, -179], "900 K": [-792, -593, -394, -189]}, "seebeck_coefficient_with_scattering_by_density_of_states_microvolt_per_K": {"300 K": [-784, -585, -387, -184], "600 K": [-809, -611, -412, -205], "900 K": [-811, -612, -413, -206]}, "seebeck_coefficient_by_axis_microvolt_per_K": {"best conducting": {"300 K": [-755, -556, -357, -153], "600 K": [-783, -585, -386, -181], "900 K": [-793, -594, -395, -190]}, "second": {"300 K": [-677, -478, -278, null], "600 K": [null, null, null, null], "900 K": [null, null, null, null]}, "third": {"300 K": [null, null, null, null], "600 K": [null, null, null, null], "900 K": [null, null, null, null]}}, "conductivity_over_relaxation_time_1e18_per_ohm_m_s": {"300 K": [0.0053, 0.053, 0.53, 5.1], "600 K": [0.0048, 0.048, 0.48, 4.6], "900 K": [0.0043, 0.043, 0.43, 4.1]}, "conductivity_over_relaxation_time_by_axis_1e18_per_ohm_m_s": {"best conducting": {"300 K": [0.015, 0.15, 1.5, 15], "600 K": [0.014, 0.14, 1.4, 14], "900 K": [0.013, 0.13, 1.3, 12]}, "second": {"300 K": [0.00047, 0.0047, 0.045, null], "600 K": [null, null, null, null], "900 K": [null, null, null, null]}, "third": {"300 K": [null, null, null, null], "600 K": [null, null, null, null], "900 K": [null, null, null, null]}}, "fermi_level_above_the_conduction_band_bottom_eV": {"300 K": [-0.18, -0.12, -0.06, 0.02], "600 K": [-0.39, -0.27, -0.15, -0.01], "900 K": [-0.6, -0.42, -0.24, -0.05]}, "conductivity_mass_in_electron_masses": {"300 K": [5.3, 5.3, 5.4, 5.5], "600 K": [5.9, 5.9, 5.9, 6.1], "900 K": [6.5, 6.5, 6.6, 6.8]}, "seebeck_mass_in_electron_masses": {"300 K": [7.4, 7.4, 7.3, 6.1], "600 K": [4.7, 4.7, 4.6, 4.0], "900 K": [3.4, 3.4, 3.3, 2.9]}, "highest_power_factor_over_relaxation_time_1e10_W_per_m_K2_s": {"300 K": 12, "600 K": 15, "900 K": 15}, "doping_at_that_power_factor_per_cm3": {"300 K": 7e+20, "600 K": 9e+20, "900 K": 9e+20}, "seebeck_coefficient_at_that_power_factor_microvolt_per_K": {"300 K": -185, "600 K": -190, "900 K": -196}, "gap_of_these_bands_eV": 2.87}, "structure": {"cell": {"a": 5.03, "b": 5.218, "c": 8.489, "alpha": 77.72, "beta": 87.86, "gamma": 70.39}, "sites": [["Pd", "1a", 0, 0, 0], ["Sb", "2i", 0.2307, 0.5333, 0.7255], ["F", "2i", 0.1476, 0.249, 0.2703], ["F", "2i", 0.1584, 0.2784, 0.6251], ["F", "2i", 0.1769, 0.295, 0.9353], ["F", "2i", 0.2924, 0.7576, 0.8764], ["F", "2i", 0.3139, 0.7619, 0.5463], ["F", "2i", 0.3881, 0.6767, 0.2255]], "relaxed_in": "r²SCAN+rVV10", "starting_structure": "a guess, made by putting other elements into another crystal's structure, and relaxing or resizing it with learned potentials"}, "ground_state": {"method": "r²SCAN+rVV10", "program": "dft", "energy_above_hull_meV_per_atom": 49, "magnetic_order": "none"}, "notes_on_the_results": {"notes": ["The electrons are so heavy that they may hop rather than move in bands, which the calculation assumes.", "The bands are r²SCAN's, corrected by a fit to HSE06's own levels at 40 k-points. Near the edges the fit misses a point that is left out of it by about 1 meV, on average.", "The bands have a gap of 2.87 eV, against a gap of 0.87 eV in r²SCAN with spin–orbit coupling.", "Within 0.3 eV of their bottom, the conduction bands have minima at the zone-boundary point k = (0.5, 0.5, 0) (one valley). Here k is in the reciprocal axes of the conventional cell. Valleys with a barrier of under 15 meV between them count as one. Where two bands cross, the interpolation can make the crossing look like a valley.", "The sums count the calculated bands' states within 1.2 eV of the band edges, with BoltzTraP2's limit on the Fermi function's argument (fd._FD_XMAX) set to 60. For the second set, our script finds the mean squared velocity at each energy in bins of 0.005 meV, on up to eight randomly shifted k-meshes.", "BoltzTraP2 interpolated the bands from 1,572 k-points that symmetry leaves distinct, and misses further points near the edges by about 1 meV. The crystal's lattice planes lie up to 8.3 Å apart, so each k-point near a band edge was put on a line of 16 across the zone, at right angles to those planes. As a check, the sums were repeated with lines of half as many, and with a Fourier series that is smoother from one line to the next, each time with other random shifts. That changes the given tables of Seebeck coefficients and conductivities by 1% or less, with a coefficient's size taken as at least 86 μV/K and at most 500. The values along an axis are null wherever it conducts under 2% as well as the best, since the fit's errors of a few meV can exceed the bands' own dispersion along it.", "The values without an axis are for grains of all orientations side by side. In so low a symmetry the axes are the conductivity's principal ones, which are found anew at each doping and temperature. It can conduct under 5% as well along the second and along the third as it does at best, so the coefficient there is of little use.", "The remaining notes are on the crystal's structure and ground state.", "The crystal lies 49 meV per atom above another structure of this formula, one from our own calculations in space group R-3.", "In our tests on compounds of Rh, Ir, Pd, Pt or Au with oxygen or a halogen, so narrow a gap in r²SCAN+rVV10 was typically 45 to 65% narrower than HSE06's, which may itself be too wide."]}, "run_times": {"this_property": ["r²SCAN single point (15 atoms, 48 k-points): 11 s on 4 vCPUs (AMD EPYC).", "r²SCAN single point (15 atoms, 192 k-points): 14 s on 16 vCPUs (AMD EPYC).", "r²SCAN single point with band energies, 2 runs (15 atoms, 120 k-points): 11 s (bands at 82 k-points) and 19 s (bands at 347 k-points) on 16 vCPUs (AMD EPYC).", "r²SCAN+SOC single point with band energies, 5 runs (15 atoms, 90 k-points): from 19 s (bands at 10 k-points) to 43 s (bands at 100 k-points) on 16 vCPUs (AMD EPYC), summing to 2.9 min.", "Gaussian-process model of a hybrid's correction to the bands, 3 runs: 1 s each on 4 vCPUs (Intel Xeon), summing to 3 s.", "HSE06+SOC single point with band energies, 2 runs (15 atoms, 18 k-points, light settings): 95 s (bands at 12 k-points) and 2.2 min (bands at 18 k-points) on 16 vCPUs (AMD EPYC).", "r²SCAN+SOC single point with band energies, 11 runs (15 atoms, 90 k-points): from 57 s to 3.0 min (both of those: bands at 115 k-points) on 16 vCPUs (Intel Xeon), summing to 18 min.", "BoltzTraP2, band interpolation and Boltzmann transport, 3 runs (15 atoms, 4 bands): from 11 s (788 irreducible k-points) to 36 s (1,572 irreducible k-points) on 4 vCPUs (AMD EPYC), summing to 70 s.", "BoltzTraP2, band interpolation and search for valleys (15 atoms, 4 bands, 312 irreducible k-points): 3 s on 4 vCPUs (AMD EPYC).", "Together these used 6.9 vCPU-hours."]}}